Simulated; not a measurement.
{"title": "Diffusion of I through Ru₂Al₃, as an interstitial", "series": ["I in intermetallic compounds, between the sites", "Light impurities in Ru₂Al₃, between the sites"], "method": "Plane-wave PAW DFT in VASP 6.6.1, in a neutral periodic cell of the ideal crystal, of fixed size, with no spin–orbit coupling. The supercells have no spin, though PBEsol tested the guest's main structures for a moment. The learned potentials PET-MAD-S 1.6 and PET-OMat-S 1.0 proposed structures and shaped the optimiser's steps, and give none of the values. r²SCAN relaxed them with quicker settings: a coarse 2×2×2 k-mesh, a smearing of 0.2 eV, a cutoff of 400 eV, and softer PAW datasets, some with fewer semicore shells. Those also gave the guest's force constants, by central differences with the host held still. Its final energies are single points at 500 eV, with the recommended or harder datasets, on a 5×5×5 mesh in the coarse mesh's density (Harris's energy), extrapolated from a smearing of 0.1 eV to none. For those each structure was given any symmetry that it had within 0.1 Å, and stretched to those datasets' lattice, which was relaxed at 800 eV. r²SCAN+rVV10, PBEsol and RPBE gave single points at those structures on the coarse mesh, stretched to each one's own lattice (for r²SCAN+rVV10 only to first order, by the pressure), and take r²SCAN's correction for the mesh and its force constants. Each relaxed its own gases and elements.", "search": "Between them the potentials found 34 forms and tried 232 paths. r²SCAN's runs on those that could matter numbered 93 for single points, 10 for relaxations and 12 for searches for saddles. Each new saddle that converged was followed down to its ends. Twenty random cases were searched again, harder and from another seed but with the same potentials. They gave no path that was over 0.02 eV (1%) lower. The guest may push out a host atom that stays near, but the crystal has no other defect. In a real film, grain boundaries are often much faster than the lattice.", "definitions": "A migration barrier is the highest saddle of the lowest path found on which the guest can travel without end in those directions, over its lowest form. Directions are on the conventional cell's three axes. The diffusivity is a lone interstitial's, from harmonic transition-state theory for each hop found, summed over the crystal's network of them. It counts only the guest's own vibrations, and leaves out the host's, tunnelling, recrossing, expansion, melting and changes of phase. The theory fails where a barrier is under a few kT, and an error of 0.1 eV is 0.75 decades at 400 °C. The activation energy and D₀ are those of the tangent to ln D against 1/kT. The permeability is the interstitials' steady flux times a film's thickness, with 1 bar of each named gas on one side and no guest on the other. It assumes a dilute solution, surfaces in equilibrium with the gases, and that no compound of the guest forms, so under a reactive gas it's only a coefficient, to be scaled down to the guest's real activity. A relaxation volume is the defect's swelling of the crystal at a fixed shape: the rise in the cell's pressure times its volume, over the bulk modulus for an even scaling of the perfect crystal. A free crystal's can differ much where the crystal is anisotropic or its atoms shift under pressure, and a small one even in sign. The strain energy is roughly what the even swelling would release, and hasn't been taken off.", "known_errors": "We found no sound measurement for this sort of guest and host, so these values are unchecked. In tests, a still finer mesh moved barriers by up to 0.04 eV (3%) in eight cases, harder datasets at 600 eV by up to 0.01 eV (1%) in six, and a self-consistent density by as much in five. The fine mesh's own correction can be 0.2 eV (about 10%), so the path that the coarse one chose may not be quite the lowest. The cell's size wasn't tested. Relaxation volumes come from the coarse mesh, and were up to 12% off for five interstitials, and probably about 20% for copper's vacancy, though one doubtful test gave 50%. A hop that seemed to lie well under the highest had only one single point, which can miss its top.", "doubts": ["Some of these results are doubtful; see the notes after them."], "host": {"name": "Ru₂Al₃", "structure": "Os₂Al₃ type", "space_group": "I4/mmm (139)", "r²SCAN lattice constants, Å": [3.077, 3.077, 14.277], "r²SCAN bulk modulus, under a uniform stretch with no relaxation, GPa": 199, "supercell": "125 sites, about 13 Å or more from their images", "formation energy, eV per atom": {"r²SCAN": -0.78, "r²SCAN+rVV10": -0.76, "PBEsol": -0.67, "RPBE": -0.68}, "r²SCAN mean Bader charges, e": {"Ru": -2.85, "Al": 1.9}}, "traps": "In r²SCAN, the Al vacancy binds this guest by 7.92 eV. In r²SCAN, the Ru vacancy binds this guest by 6.26 eV. That vacancy isn't a plain one: with the guest a host atom takes another element's site. With vacancies in equilibrium, r²SCAN has at most about 10^-34 of the guests as interstitials at 400 °C. So a measured diffusivity would be that much lower, unless the guest moves faster with vacancies, which wasn't calculated. Such traps lower the effective diffusivity, but not the steady permeation by interstitials.", "values": {"migration barrier within the (0 0 1) plane, eV": {"static": {"r²SCAN": 2.06, "r²SCAN+rVV10": 2.1, "PBEsol": 2.1, "RPBE": 1.87}, "with zero-point energies": {"r²SCAN": 2.04, "r²SCAN+rVV10": 2.09, "PBEsol": 2.09, "RPBE": 1.85}}, "migration barrier in all three dimensions, eV": {"static": {"r²SCAN": 3.37, "r²SCAN+rVV10": 3.42, "PBEsol": 3.31, "RPBE": 3.05}, "with zero-point energies": {"r²SCAN": 3.36, "r²SCAN+rVV10": 3.41, "PBEsol": 3.3, "RPBE": 3.04}}, "agreement": "r²SCAN, r²SCAN+rVV10, PBEsol and RPBE put the lowest static barrier from 1.87 to 2.10 eV, a spread of 11% of r²SCAN's value.", "diffusivity in the fastest direction": {"direction, in r²SCAN at 400 °C": "within the (0 0 1) plane", "log₁₀ D, with D in m²/s": {"100 °C": {"r²SCAN": -35.2, "r²SCAN+rVV10": -35.8, "PBEsol": -35.8, "RPBE": -32.6}, "400 °C": {"r²SCAN": -22.8, "r²SCAN+rVV10": -23.1, "PBEsol": -23.1, "RPBE": -21.4}, "800 °C": {"r²SCAN": -17.1, "r²SCAN+rVV10": -17.3, "PBEsol": -17.2, "RPBE": -16.1}}, "activation energy at 400 °C, eV": {"r²SCAN": 2.06, "r²SCAN+rVV10": 2.11, "PBEsol": 2.11, "RPBE": 1.87}, "log₁₀ D₀ at 400 °C, with D₀ in m²/s": {"r²SCAN": -7.4, "r²SCAN+rVV10": -7.4, "PBEsol": -7.3, "RPBE": -7.4}}, "diffusivity in the slowest direction": {"direction, in r²SCAN at 400 °C": "along [0 0 1]", "log₁₀ D, with D in m²/s": {"100 °C": {"r²SCAN": -51.8, "r²SCAN+rVV10": -52.4, "PBEsol": -51.0, "RPBE": -47.5}, "400 °C": {"r²SCAN": -31.6, "r²SCAN+rVV10": -31.9, "PBEsol": -31.1, "RPBE": -29.1}, "800 °C": {"r²SCAN": -22.2, "r²SCAN+rVV10": -22.4, "PBEsol": -21.9, "RPBE": -20.7}}, "activation energy at 400 °C, eV": {"r²SCAN": 3.36, "r²SCAN+rVV10": 3.4, "PBEsol": 3.3, "RPBE": 3.04}, "log₁₀ D₀ at 400 °C, with D₀ in m²/s": {"r²SCAN": -6.4, "r²SCAN+rVV10": -6.4, "PBEsol": -6.4, "RPBE": -6.4}}, "log₁₀ of the permeability in the fastest direction, in atoms m⁻¹ s⁻¹": {"under I₂": {"100 °C": {"r²SCAN": -127.5, "r²SCAN+rVV10": -125.4, "PBEsol": -115.2, "RPBE": -119.6}, "400 °C": {"r²SCAN": -63.1, "r²SCAN+rVV10": -62.0, "PBEsol": -56.3, "RPBE": -58.8}, "800 °C": {"r²SCAN": -33.2, "r²SCAN+rVV10": -32.5, "PBEsol": -29.0, "RPBE": -30.5}}, "under HI and H₂": {"100 °C": {"r²SCAN": -129.1, "r²SCAN+rVV10": -127.0, "PBEsol": -117.0, "RPBE": -120.8}, "400 °C": {"r²SCAN": -64.3, "r²SCAN+rVV10": -63.1, "PBEsol": -57.5, "RPBE": -59.7}, "800 °C": {"r²SCAN": -34.1, "r²SCAN+rVV10": -33.4, "PBEsol": -29.9, "RPBE": -31.2}}}}, "the lowest form, in r²SCAN": {"form": "The guest is on a site of Al, 0.02 Å from its centre. Site with no atom of its own within 0.7 Å: Al (4.9 Å from the guest). An atom of Al (4.6 Å from the guest) lies off the sites, or shares one. An atom of Al (5.3 Å from the guest) lies off the sites, or shares one.", "guest's nearest atoms' distances, Å": {"Ru": [2.51, 2.51, 2.51, 2.51, 2.68], "Al": [2.83, 2.83, 2.84, 2.84, 2.92, 3.15, 3.16, 3.17, 3.18]}, "guest's Bader charge, e": -0.32, "guest's Bader volume, Å³": 18.9, "quanta of the guest's vibrations, meV": [26, 26, 26], "relaxation volume, Å³": 33.8, "strain energy of the fixed cell, eV": 0.42, "atoms around the guest (x y z from it, Å)": "Ru 1.53 -1.54 -1.26; Ru -1.54 1.54 -1.24; Ru 1.55 1.54 -1.25; Ru -1.54 -1.54 -1.25; Ru 0.05 -0.07 2.67; Al -1.64 -1.66 1.61; Al 1.68 1.63 1.60; Al -1.64 1.64 1.64; Al 1.66 -1.66 1.61; Al -0.01 0.01 -2.92; Al -0.02 -3.15 0.03; Al 0.00 3.16 0.01; Al -3.17 0.00 0.01; Al 3.18 -0.01 0.00"}, "the highest saddle for travel within the (0 0 1) plane, in r²SCAN": {"on a hop in which": "the guest moves 1.44 Å and an atom of Ru moves 1.37 Å", "form": "The guest lies 1.15 Å from the nearest site, which is one of Ru. Site with no atom of its own within 0.7 Å: Ru (1.2 Å from the guest). An atom of Ru (2.4 Å from the guest) lies off the sites, or shares one.", "guest's nearest atoms' distances, Å": {"Ru": [2.37, 2.47, 2.58], "Al": [2.43, 2.43, 2.95, 2.95, 3.01, 3.01]}, "guest's Bader charge, e": -0.73, "guest's Bader volume, Å³": 21.0, "quanta of the guest's vibrations across the path, meV": [23, 23], "relaxation volume, Å³": 38.2, "strain energy of the fixed cell, eV": 0.54, "atoms around the guest (x y z from it, Å)": "Ru 0.00 -1.16 -2.07; Al 2.08 1.01 0.73; Al -2.08 1.01 0.73; Ru 0.00 -0.81 2.34; Ru 0.00 2.41 -0.91; Al -1.60 0.93 -2.30; Al 1.60 0.93 -2.30; Al 1.63 -2.43 0.70; Al -1.63 -2.43 0.70; Ru 0.00 2.31 2.13; Ru -3.03 -0.74 -0.94; Ru 3.03 -0.74 -0.94"}, "the highest saddle for travel in all three dimensions, in r²SCAN": {"on a hop in which": "an atom of Ru moves 1.57 Å and an atom of Al moves 1.07 Å", "form": "The guest lies 0.82 Å from the nearest site, which is one of Ru. Site with no atom of its own within 0.7 Å: Ru (0.8 Å from the guest). An atom of Ru (2.3 Å from the guest) lies off the sites, or shares one.", "guest's nearest atoms' distances, Å": {"Ru": [2.32, 2.5, 2.66, 2.89], "Al": [2.46, 2.47, 2.81, 2.88, 3.01]}, "guest's Bader charge, e": -0.8, "guest's Bader volume, Å³": 21.4, "quanta of the guest's vibrations across the path, meV": [20, 35], "relaxation volume, Å³": 41.1, "strain energy of the fixed cell, eV": 0.62, "atoms around the guest (x y z from it, Å)": "Ru 0.85 2.15 -0.06; Al -1.39 -1.15 -1.68; Al -1.40 -1.18 1.66; Ru 0.46 -2.46 0.13; Ru -2.59 0.58 0.12; Al 2.21 -0.98 1.44; Al 2.23 -1.00 -1.51; Ru 0.49 0.65 -2.78; Al -1.21 2.36 1.41; Al -1.27 2.33 -1.49; Al 0.46 0.70 3.03"}, "path": {"about": "These hops can be repeated without end, with any steps between forms that differ by under 0.35 Å, which are taken to have no barrier and aren't listed. Energies here are r²SCAN's with the quicker settings, which can be 0.1 eV or more off, over form A, which is the lowest. A form with no energy wasn't fully relaxed in DFT, and its shape may be a learned potential's. A is in none of these hops, so the barrier includes their forms' height over it, and reaching them from A may cost more.", "forms": {"A": {"energy, eV": 0.0, "form": "The guest is on a site of Al, 0.02 Å from its centre. Site with no atom of its own within 0.7 Å: Al (4.9 Å from the guest). An atom of Al (4.6 Å from the guest) lies off the sites, or shares one. An atom of Al (5.3 Å from the guest) lies off the sites, or shares one.", "guest's nearest atoms' distances, Å": {"Ru": [2.51, 2.51, 2.51, 2.51, 2.68], "Al": [2.83, 2.83, 2.84, 2.84, 2.92, 3.15, 3.16, 3.17, 3.18]}}, "B": {"energy, eV": 0.46, "form": "The guest lies 1.54 Å from the nearest site, which is one of Al. Sites with no atom of their own within 0.7 Å: Al (1.5 Å from the guest), Al (1.5 Å from the guest). An atom of Al (2.4 Å from the guest) lies off the sites, or shares one. An atom of Al (2.4 Å from the guest) lies off the sites, or shares one.", "guest's nearest atoms' distances, Å": {"Al": [2.38, 2.38], "Ru": [2.42, 2.42, 2.42, 2.42]}}, "C": {"energy, eV": 1.89, "form": "The guest lies 0.74 Å from the nearest site, which is one of Ru. Site with no atom of its own within 0.7 Å: Ru (0.7 Å from the guest). An atom of Ru (2.4 Å from the guest) lies off the sites, or shares one.", "guest's nearest atoms' distances, Å": {"Ru": [2.37, 2.54, 2.68, 3.05, 3.05], "Al": [2.55, 2.55, 2.87, 2.87, 2.9, 2.9]}}}, "hops": [{"from": "B", "to": "C", "in which": "the guest moves 1.44 Å and an atom of Ru moves 1.37 Å", "top, eV": 2.12}, {"from": "C", "to": "B", "in which": "the guest moves 1.44 Å and an atom of Ru moves 1.37 Å", "top, eV": 2.12}]}, "notes_on_the_results": {"doubts": ["In the lowest interstitial at least one of the host's atoms has left its own site, which may take a high barrier. The values assume that such an atom stays near, though it may go off altogether and leave the guest with a vacancy. By the quicker settings, the guest in the undisturbed crystal lies about 2.7 eV higher, and would have a higher solution energy, a stronger binding to vacancies and perhaps a lower barrier, by up to that much.", "The fixed cell holds 0.42 eV of strain with the lowest interstitial, and in a larger one its energy would probably be lower by half of that or more.", "The fixed cell holds 0.54 eV of strain with the highest saddle, and in a larger one its energy would probably be lower by half of that or more.", "The fixed cell holds 0.62 eV of strain with the highest saddle of a further direction, and in a larger one its energy would probably be lower by half of that or more."]}, "run_times": ["a perfect crystal, relaxed in r²SCAN in VASP, 4 runs (1 to 5 atoms): 50 to 1,360 s each on 32 vCPUs (AMD EPYC).", "a perfect crystal, relaxed in PBEsol in VASP, 3 runs (1 to 5 atoms): 27 to 375 s each on 32 vCPUs (AMD EPYC).", "a perfect crystal, relaxed in RPBE in VASP, 3 runs (1 to 5 atoms): 27 to 685 s each on 32 vCPUs (AMD EPYC).", "a perfect crystal, relaxed in r²SCAN+rVV10 in VASP, 3 runs (1 to 5 atoms): 52 to 811 s each on 32 vCPUs (AMD EPYC, Intel Xeon).", "a reference gas, relaxed in r²SCAN in VASP, with its vibrations, 3 runs (2 atoms): 191 to 381 s each on 16 vCPUs (AMD EPYC, Intel Xeon).", "a reference gas, relaxed in PBEsol in VASP, with its vibrations, 3 runs (2 atoms): 65 to 195 s each on 16 vCPUs (AMD EPYC).", "a reference gas, relaxed in RPBE in VASP, with its vibrations, 3 runs (2 atoms): 65 to 102 s each on 16 vCPUs (AMD EPYC).", "a reference gas, relaxed in r²SCAN+rVV10 in VASP, with its vibrations, 3 runs (2 atoms): 435 to 550 s each on 16 vCPUs (AMD EPYC, Intel Xeon).", "single points in r²SCAN and r²SCAN+rVV10 in VASP, with Bader charges by critic2, and r²SCAN's levels on the fine mesh, 8 runs (125 to 126 atoms): 3,162 to 8,226 s each on 32 vCPUs (AMD EPYC, Intel Xeon).", "a PBEsol single point in VASP, on the coarse mesh, 8 runs (125 to 126 atoms): 537 to 1,127 s each on 16 vCPUs (AMD EPYC, Intel Xeon).", "a RPBE single point in VASP, on the coarse mesh, 8 runs (125 to 126 atoms): 818 to 1,236 s each on 16 vCPUs (AMD EPYC, Intel Xeon).", "a search for forms and paths with the learned potential PET-MAD-S 1.6, which only proposes structures (126 atoms): 1,860 s on 8 vCPUs (Intel Xeon).", "a search for forms and paths with the learned potential PET-OMat-S 1.0, which only proposes structures (126 atoms): 870 s on 8 vCPUs (Intel Xeon).", "the choice of the next runs, with any further paths from the learned potential PET-MAD-S 1.6, 22 runs: 3 to 700 s each on 4 vCPUs (AMD EPYC, Intel Xeon).", "a r²SCAN single point in VASP, to screen a proposed structure, 93 runs (126 atoms): 409 to 1,350 s each on 16 vCPUs (AMD EPYC, Intel Xeon).", "a r²SCAN relaxation in VASP, with the guest's force constants, 10 runs (126 atoms): 1,496 to 2,990 s each on 32 vCPUs (AMD EPYC, Intel Xeon).", "a r²SCAN search for a saddle in VASP, with the guest's force constants and a descent to its ends, 11 runs (126 atoms): 2,051 to 8,230 s each on 32 vCPUs (AMD EPYC, Intel Xeon).", "a r²SCAN search for a saddle in VASP, from an elastic band, with the guest's force constants and a descent to its ends (126 atoms): 15,094 s on 32 vCPUs (AMD EPYC).", "PBEsol single points in VASP, with and without spin, 2 runs (126 atoms): 1,074 to 1,400 s each on 16 vCPUs (Intel Xeon)."]}